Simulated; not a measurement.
{"formula": "La6PdCl11", "space_group": "C2/m", "property": "band gap", "method": {"name": "HSE06, without phonons or spin–orbit coupling", "program": "dft", "known_error": "We have no test on such magnets, and in our tests on 44 magnetic insulators of 3d metals HSE06 missed the measured gap by 0.7 eV on average."}, "notes": ["The least direct gap is taken within one spin.", "HSE06's band edges were sought on its k-mesh, at points where the ground state's bands lie at or near their edges, and where its own levels pointed to a narrower gap. So a place that symmetry doesn't fix is usually taken from those bands, and is only rough.", "Coordinates of k are in the reciprocal axes of the conventional cell.", "The remaining notes are on the crystal's structure and ground state.", "r²SCAN+rVV10 can choose the wrong magnetic order, or give one to a crystal that really has none."], "caution": "The crystal's structure or ground state is in some doubt; see the notes after the results.", "values": {"band_gap_eV": 0.37, "gap_type": "between opposite spins", "valence_top_at": "zone-boundary point k = (0, 0, 0.5)", "conduction_bottom_at": "near k = (0.47, 0, 0.23)", "least_direct_gap_eV": 0.53, "least_direct_gap_at": "near k = (0.18, 0.05, 0.48)"}, "structure": {"cell": {"a": 10.411, "b": 12.876, "c": 7.5, "beta": 94.7}, "sites": [["La", "4i", 0.2015, 0, 0.245], ["La", "8j", 0.1384, 0.1564, 0.7672], ["Pd", "2a", 0, 0, 0], ["Cl", "2c", 0, 0, 0.5], ["Cl", "4i", 0.3119, 0, 0.6335], ["Cl", "8j", 0.1248, 0.2181, 0.3625], ["Cl", "8j", 0.1509, 0.356, 0.9455]], "relaxed_in": "r²SCAN+rVV10", "starting_structure": "a guess, made by putting other elements into another crystal's structure, and relaxing or resizing it with learned potentials"}, "ground_state": {"method": "r²SCAN+rVV10", "program": "dft", "energy_above_hull_meV_per_atom": 5, "band_gap_eV": 0.15, "magnetic_order": "ferromagnetic", "kind_of_order_is_decided_in_this_method": false}, "notes_on_the_results": {"notes": ["The valence top is in the majority spin, and the conduction bottom in the other.", "The remaining notes are on the crystal's structure and ground state.", "The magnetic order is undecided, since a rougher run with opposed spins, which are slight within the atomic spheres, ended near or below parallel spins and wasn't followed up."]}, "run_times": {"this_property": ["HSE06 single point with band energies, 3 runs (18 atoms, 16 k-points, spin-polarised): from 98 s (bands at 15 k-points) to 2.1 min (bands at 3 k-points) on 16 vCPUs, summing to 5.6 min.", "PBEsol+U single point (18 atoms, 8 k-points, spin-polarised): 9 s on 4 vCPUs (AMD EPYC).", "HSE06 single point (18 atoms, 16 k-points, spin-polarised): 72 s on 16 vCPUs (AMD EPYC).", "Together these used 1.8 vCPU-hours."]}}